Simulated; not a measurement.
{"formula": "Fr2Cu2HfSe4", "space_group": "C222", "property": "Bader charges", "method": {"name": "r²SCAN+rVV10, with Bader's analysis of the density", "program": "our DFT code", "known_error": "In our tests on over 100 crystals, our DFT code's and VASP's mean charges of an element differed by 0.01 e in the median, and by about 0.3 e at most, in perchlorates, where our DFT code's match a calculation with all the electrons."}, "notes": ["A Bader charge is not an oxidation state: in a salt it's usually smaller, and in an alloy it also counts how the atoms share the space.", "Our own script averages the atoms' charges, and gives any maximum of the density on a bond between two like atoms of a non-metal or metalloid to those atoms.", "The values leave out spin–orbit coupling.", "The remaining notes are on the crystal's structure and ground state.", "Nearly all the compounds of Fr from which the hull is built are copies of like elements' compounds, so a missing competing phase is likelier than usual.", "r²SCAN+rVV10 puts Cu's and Ag's filled d levels too high, so such a compound's gap is typically 0.6 to 1.1 eV too narrow, and can close."], "structure": {"cell": {"a": 5.932, "b": 14.67, "c": 5.935}, "sites": [["Fr", "4k", 0.25, 0.25, 0.2579], ["Cu", "2a", 0, 0, 0], ["Cu", "2c", 0.5, 0, 0.5], ["Hf", "2b", 0, 0.5, 0], ["Se", "8l", 0.2511, 0.4071, 0.7499]], "relaxed_in": "r²SCAN+rVV10", "starting_structure": "a guess, made by putting other elements into another crystal's structure, with its cell estimated from like compounds, by learned potentials and a fit to DFT's volumes"}, "values": {"mean_charges_e": {"Fr": 0.79, "Cu": 0.32, "Hf": 1.87, "Se": -1.02}, "mean_basin_volumes_Å3": {"Fr": 39.0, "Cu": 15.7, "Hf": 14.7, "Se": 33.5}}, "ground_state": {"method": "r²SCAN+rVV10", "program": "our DFT code", "energy_above_hull_meV_per_atom": 3, "magnetic_order": "none"}, "run_times": {"this_property": ["Our DFT code, r²SCAN+rVV10 single point with Bader charges (9 atoms, 160 k-points): 1.8 min on 4 vCPUs (Intel Xeon)."]}}